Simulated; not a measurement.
{"material": "Pnma SrNbO₃(100) on P-4m2 InGaSb₂(100) [zincblende (110)]", "family": "metals on semiconductors and insulators", "design": {"substrate": "InGaSb2", "film": "SrNbO3", "fit": 1}, "method": "One abrupt interface between two stoichiometric slabs in vacuum, at 0 K, with the film strained to the substrate. Indices are on the axes of each space group's standard setting. Each crystal was relaxed beforehand in r²SCAN+rVV10 in VASP. The learned potential PET-MAD ranked its faces and endings, and with D3 chose the arrangement, and but for magnetic metals and some other magnets set the film's thinning and inner displacements and each slab's far face, which DFT holds as they are. r²SCAN+rVV10 in our DFT code (PAW, 480 eV, dipole correction) relaxed up to 6 Å on each side of the interface, and the same atoms of each slab alone, for up to three pairs of endings. The values are those of the pair with the highest work of separation less the cost of its two cuts, which is the potential's less what the bare slabs gain in DFT. Band edges are those of the unstrained bulk crystals in HSE06, plus any spin–orbit shift from r²SCAN in VASP, lined up by the atoms' potentials in each slab's middle, and followed to the interface along any field there.", "check_against_measurements": {"summary": "The barriers were compared with published measurements on 249 pairs, whatever face was measured and with a pair's two barriers related by its measured gap, and were 0.45 eV off for electrons and 0.53 for holes (root mean square), with the largest misses on wide gaps. Their differences between two substrates under one metal beat predicting none, though for electrons only narrowly without the gaps of over 5 eV, but those between two metals on one substrate didn't: they were 0.44 eV off against 0.38, though 70% of those measured at 0.2 eV or more had the right sign. The works were compared with those of 62 pairs, mostly from liquid drops on ceramics or glass and then raised by 28% (the median by which the solid metals' calculated surface energies exceed their liquids' measured surface tensions), and were 0.76 J/m² too high on average, most of all on nitrides, SiC and diamond, and their differences were worse than predicting none (1.04 against 0.54 J/m²). The dipole is unchecked. Where two metals' barriers were calculated to differ by 0.65 eV or more, the measured difference was typically a third of that, so a ranking of metals is the calculation's, and may not hold in real contacts. The 25 electron barriers that were calculated at 0.6 eV or less, with 1.5 eV or more for holes, were 0.5 eV too low on average. About a fifth of the library was added after this comparison: most of its magnets, ordered alloys and semimetals, every crystal of over 24 atoms, and those with Pr, Nd or a noble gas. Eleven electron barriers with those metals, seven of them Cr's, were then 0.77 eV off, or 0.43 without Cr on BN, which was 2.2 eV too low. Three more were stopped unfinished.", "properties": {"electron barrier": {"bar": "missed, with an error in a change of substrate of 0.63 eV, against a bar of 0.40 and 1.31 for predicting no change", "least_change_taken_as_resolved": "0.65 eV"}, "hole barrier": {"bar": "missed, with an error in a change of substrate of 0.80 eV, against a bar of 0.40 and 1.71 for predicting no change", "least_change_taken_as_resolved": "0.8 eV"}}, "failed": {"a barrier's change between two metals on one substrate": "an error of 0.44 eV, against a bar of 0.40 and 0.38 for predicting no change", "work of separation": "an error in a change of 1.04 J/m², against a bar of 0.45 and 0.54 for predicting no change"}}, "known_limit": "Against measurements of liquid metals on crystals with a gap, this method's works of separation did worse than predicting no change. They are those of ideal, clean faces, and can be many times the measured ones, above all on diamond, SiC and nitrides.", "warnings": ["Under this face, InGaSb₂'s ordered cell has planes with unlike shares of In and Ga, where a random alloy's are alike. So its bare levels and the values belong to this ordering and ending, and needn't be the alloy's.", "SrNbO₃ is taken to have no magnetic order, and so has no spin here, whether or not r²SCAN would give it a moment.", "InGaSb₂ is a small ordered cell, which stands for a crystal whose mixed atoms are usually disordered. Its gap and band edges may differ from a random one's by a few tenths of an eV.", "Nothing tests how far the two crystals would react in time, or whether this interface could be grown. Other faces, endings or oxygen contents can give very different values."], "caution": "Some of these results are doubtful; see the notes after them.", "substrate": {"formula": "InGaSb2", "space_group": "P-4m2", "lattice_lengths_A": [4.445, 4.445, 6.388], "face": "(100)", "cells_in_the_ending": 1, "outer_planes_before_relaxing": "GaSb, InSb at 2.2 Å", "on_the_relaxed_bare_face": "each element's outermost atom lies at a depth of 0.0 Å for Sb, 0.9 Å for Ga and 2.4 Å for In", "hse06_gap_eV": 0.11, "r2scan_rvv10_gap_without_spin_orbit_coupling_eV": 0.06, "spin_orbit_coupling_included": true, "bare_ionisation_energy_eV": 4.59, "bare_electron_affinity_eV": 4.47}, "film": {"formula": "SrNbO3", "space_group": "Pnma", "lattice_lengths_A": [5.676, 8.051, 5.684], "face": "(100)", "cells_in_the_ending": 1, "outer_planes_before_relaxing": "SrNb₂O₂, O₄ at 1.4 Å, Sr₂Nb₂O₂ at 2.9 Å (the cut goes through a plane of Sr₂Nb₂O₂, and leaves it partly filled, with SrNb₂O₂)", "on_the_relaxed_bare_face": "each element's outermost atom lies at a depth of 0.0 Å for O, 1.1 Å for Sr and 1.2 Å for Nb", "note": "The lattice lengths are the unstrained crystal's, and the bare levels the strained film's.", "bare_work_function_eV": 3.83}, "fit": "2 cells of SrNbO₃(100) on 3 of InGaSb₂(100), with [010] along [011], in 85.2 Å² and 160 atoms; the film is strained by −2.8% and −4.3% in the plane and +3.5% along its normal", "values": {"electron_barrier_eV": 0.02, "hole_barrier_eV": 0.09, "work_of_separation_J_per_m2": 1.39, "shortest_distance_across_A": 2.65, "interface_dipole_eV": -0.66}, "standard_errors": {"electron_barrier_eV": 0.2, "hole_barrier_eV": 0.2, "interface_dipole_eV": 0.2}, "definitions": {"electron_barrier_eV": "The substrate's conduction edge less the Fermi level.", "hole_barrier_eV": "The Fermi level less the substrate's valence edge.", "work_of_separation_J_per_m2": "The energy to part the interface into two relaxed slabs, with the film still strained.", "shortest_distance_across_A": "The shortest distance between an atom of the substrate and one of the film.", "interface_dipole_eV": "How far joining raises the film's levels against the substrate's, from where a common vacuum level puts them.", "standard_errors": "Rough allowances for tied endings, a field in a slab, charge in r²SCAN's bands or a semimetal's gap on the k-mesh. They aren't statistical, and leave out the method's own error."}, "search": ["the learned potential PET-MAD, with D3's dispersion, relaxed 96 placings of 6 pairs of endings, and has a work of separation of 1.34 J/m² for this one", "InGaSb₂ ends, before relaxing and in one cell of its face, in GaSb, InSb at 2.2 Å", "SrNbO₃ ends, before relaxing and in one cell of its face, in SrNb₂O₂, O₄ at 1.4 Å, Sr₂Nb₂O₂ at 2.9 Å (the cut goes through a plane of Sr₂Nb₂O₂, and leaves it partly filled, with SrNb₂O₂)", "InGaSb₂'s indices are on its ordered cell's axes, and its (100) is the (110) face of its parent zincblende"], "other_endings": ["in the same DFT with InGaSb₂ ending in InSb, GaSb at 2.2 Å, which ranks 0.05 J/m² behind: electron barrier 0.28 eV, hole barrier −0.17 eV, dipole −0.78 eV and work of separation 1.34 J/m², with a bare ionisation energy of 4.44 eV for InGaSb₂ and Nb–Sb nearest across (its joined cell's furthest atom, of Sb, moved 1.44 Å; less sure, for charge in r²SCAN's own bands, a negative barrier, a rearranged joined cell and a rearranged bare slab)", "in the same DFT with SrNbO₃ ending in O₂, Sr₂Nb₂O₂ at 1.3 Å, O₄ at 2.7 Å (the cut goes through a plane of O₄, and leaves it partly filled, with O₂), which ranks 0.66 J/m² behind: electron barrier −0.10 eV, hole barrier 0.22 eV, dipole −1.18 eV and work of separation 0.80 J/m², with a bare work function of 3.19 eV for SrNbO₃ and O–Ga nearest across (its joined cell's furthest atom, of Ga, moved 0.87 Å; less sure, for charge in r²SCAN's own bands and a negative barrier)"], "bonding": "shortest distance across 2.65 Å (Nb–Ga, the film's atom first); contacts within 1.17 times their covalent radii and 0.7 Å of both atoms' shortest: Nb–Ga 3.5 per nm² at 2.65–2.87 Å, Nb–Sb 5.9 per nm² at 2.85–3.27 Å, Sr–Sb 2.3 per nm² at 3.15–3.38 Å, Sr–Ga 1.2 per nm² at 3.18 Å", "structure": {"cell_A": [[4.445, 6.388, 0.0], [-8.889, 6.388, 0.0], [0.0, 0.0, 50.4]], "symbols": "In Sb Ga Sb In Sb Ga Sb In Sb Ga Sb In Sb Ga Sb In Sb Ga Sb In Sb Ga Sb In Sb Ga Sb In Sb Ga Sb In Sb Ga Sb In Sb Ga Sb In Sb Ga Sb In Sb Ga Sb In Sb Ga Sb In Sb Ga Sb In Sb Ga Sb Sr O O O O Sr O Nb Nb O Sr O O O O Sr O Nb Nb O Sr O O O O Sr O Nb Nb O Sr O O O O Sr O Nb Nb O Sr O O O O Sr O Nb Nb O Sr O O O O Sr O Nb Nb O Sr O O O O Sr O Nb Nb O Sr O O O O Sr O Nb Nb O Sr O O O O Sr O Nb Nb O Sr O O O O Sr O Nb Nb O", "substrate_atoms": 60, "positions_from_the_learned_potential_A": [[-4.45, 5.94, 7.64], [-2.23, 10.85, 6.89], [-2.22, 9.63, 9.27], [-4.44, 8.14, 9.33], [-4.44, 6.39, 11.55], [-2.22, 11.07, 11.55], [-2.22, 9.58, 13.77], [-4.44, 8.1, 13.77], [-4.44, 6.39, 15.99], [-2.22, 11.07, 15.99], [-2.22, 9.58, 18.22], [-4.44, 8.1, 18.22], [-4.44, 6.39, 20.44], [-2.22, 11.07, 20.44], [-2.28, 9.6, 22.68], [-4.49, 8.09, 22.65], [-4.6, 6.2, 24.71], [-2.43, 10.95, 24.98], [-2.48, 9.24, 27.09], [-4.68, 7.57, 27.18], [-4.45, 12.33, 7.64], [2.22, 4.46, 6.89], [2.23, 3.25, 9.27], [0.0, 1.75, 9.33], [0.0, 0.0, 11.55], [2.22, 4.68, 11.55], [2.22, 3.19, 13.77], [0.0, 1.71, 13.77], [0.0, 0.0, 15.99], [2.22, 4.68, 15.99], [2.22, 3.19, 18.22], [0.0, 1.71, 18.22], [0.0, 0.0, 20.44], [2.22, 4.68, 20.44], [2.25, 3.26, 22.69], [0.07, 1.71, 22.72], [0.08, 0.33, 25.21], [2.41, 4.84, 24.86], [-6.12, 10.14, 27.28], [0.49, 2.21, 27.5], [-0.01, 5.94, 7.64], [-2.23, 4.46, 6.89], [-2.22, 3.25, 9.27], [0.0, 8.14, 9.33], [-0.0, 6.39, 11.55], [-2.22, 4.68, 11.55], [-2.22, 3.19, 13.77], [-0.0, 8.1, 13.77], [-0.0, 6.39, 15.99], [-2.22, 4.68, 15.99], [-2.22, 3.19, 18.22], [-0.0, 8.1, 18.22], [-0.0, 6.39, 20.44], [-2.22, 4.68, 20.44], [-2.22, 3.06, 22.54], [-0.06, 8.08, 22.66], [-0.03, 6.17, 24.72], [-2.32, 4.59, 24.66], [-2.63, 3.41, 26.95], [-0.1, 7.86, 26.94], [-5.16, 8.31, 43.51], [-2.82, 4.37, 42.45], [-0.76, 7.32, 42.44], [-4.92, 6.21, 42.26], [-3.1, 8.81, 42.25], [-0.69, 9.86, 41.73], [-0.93, 5.26, 40.68], [0.39, 6.73, 41.04], [-1.85, 3.52, 41.05], [-2.67, 11.31, 41.06], [-2.94, 6.72, 40.92], [-3.3, 4.12, 39.71], [-0.66, 7.91, 39.72], [-5.25, 6.12, 39.38], [-3.16, 9.13, 39.37], [1.49, 8.32, 38.26], [-2.72, 6.55, 38.24], [-1.81, 8.32, 38.12], [-4.06, 5.08, 38.13], [-0.94, 10.06, 37.92], [-5.12, 8.26, 38.0], [-2.94, 4.08, 36.78], [-0.5, 7.58, 36.78], [-4.95, 5.98, 36.56], [-2.94, 8.87, 36.55], [-0.68, 9.87, 35.32], [-0.92, 5.25, 35.24], [0.4, 6.7, 35.2], [-1.82, 3.51, 35.2], [-2.72, 11.34, 35.15], [-2.96, 6.73, 35.07], [-3.07, 4.25, 33.79], [-0.7, 7.68, 33.82], [-5.12, 6.11, 33.65], [-3.1, 9.03, 33.66], [1.47, 8.36, 32.33], [-2.79, 6.63, 32.31], [-1.85, 8.34, 32.24], [-4.05, 5.15, 32.21], [-0.83, 10.02, 32.29], [-5.1, 8.28, 32.18], [-2.95, 4.16, 30.84], [-0.58, 7.61, 30.86], [-5.18, 5.93, 30.75], [-2.89, 9.1, 30.74], [-0.7, 10.08, 29.53], [-0.88, 5.21, 29.34], [0.33, 6.68, 29.49], [-1.68, 3.46, 29.42], [-2.92, 11.55, 29.16], [-0.71, 5.11, 43.51], [-7.26, 7.57, 42.45], [-5.2, 10.52, 42.44], [-0.48, 3.01, 42.26], [1.34, 5.61, 42.25], [3.76, 6.67, 41.73], [-5.38, 8.45, 40.68], [-4.06, 9.92, 41.04], [-6.29, 6.72, 41.05], [1.78, 8.12, 41.06], [1.51, 3.53, 40.92], [-7.74, 7.31, 39.71], [-5.11, 11.11, 39.72], [-0.8, 2.92, 39.38], [1.28, 5.93, 39.37], [-2.96, 11.52, 38.26], [1.72, 3.36, 38.24], [2.64, 5.13, 38.12], [0.39, 1.89, 38.13], [3.5, 6.86, 37.92], [-0.68, 5.07, 38.0], [-7.39, 7.27, 36.78], [-4.95, 10.77, 36.78], [-0.51, 2.78, 36.56], [1.51, 5.68, 36.55], [3.76, 6.68, 35.32], [-5.36, 8.44, 35.24], [-4.04, 9.89, 35.2], [-6.26, 6.7, 35.2], [1.72, 8.15, 35.15], [1.49, 3.53, 35.07], [-7.58, 7.37, 33.88], [-5.13, 10.91, 33.85], [-0.66, 2.92, 33.7], [1.3, 5.76, 33.65], [-2.92, 11.49, 32.35], [1.76, 3.3, 32.45], [2.62, 5.06, 32.25], [0.38, 1.9, 32.31], [3.46, 6.85, 32.33], [-0.74, 5.08, 32.2], [-7.54, 7.21, 30.99], [-4.9, 10.84, 30.96], [-0.58, 2.82, 30.92], [1.45, 5.68, 30.77], [3.68, 6.49, 29.58], [-5.5, 8.54, 29.85], [-4.07, 9.79, 29.26], [-6.38, 6.86, 29.4], [1.74, 8.12, 29.57]], "relaxed_positions_A": [[-4.45, 5.94, 7.64], [-2.23, 10.85, 6.89], [-2.22, 9.63, 9.27], [-4.44, 8.14, 9.33], [-4.44, 6.39, 11.55], [-2.22, 11.07, 11.55], [-2.22, 9.58, 13.77], [-4.44, 8.1, 13.77], [-4.44, 6.39, 15.99], [-2.22, 11.07, 15.99], [-2.22, 9.58, 18.22], [-4.44, 8.1, 18.22], [-4.44, 6.39, 20.44], [-2.22, 11.07, 20.44], [-2.28, 9.6, 22.67], [-4.49, 8.09, 22.67], [-4.53, 6.21, 24.76], [-2.43, 11.03, 24.94], [-2.55, 9.33, 27.05], [-4.62, 7.55, 27.25], [-4.45, 12.33, 7.64], [2.22, 4.46, 6.89], [2.23, 3.25, 9.27], [0.0, 1.75, 9.33], [0.0, 0.0, 11.55], [2.22, 4.68, 11.55], [2.22, 3.19, 13.77], [0.0, 1.71, 13.77], [0.0, 0.0, 15.99], [2.22, 4.68, 15.99], [2.22, 3.19, 18.22], [0.0, 1.71, 18.22], [0.0, 0.0, 20.44], [2.22, 4.68, 20.44], [2.26, 3.29, 22.7], [0.07, 1.73, 22.72], [0.07, 0.4, 25.22], [2.42, 4.84, 24.9], [-6.16, 10.11, 27.33], [0.51, 2.13, 27.54], [-0.01, 5.94, 7.64], [-2.23, 4.46, 6.89], [-2.22, 3.25, 9.27], [0.0, 8.14, 9.33], [0.0, 6.39, 11.55], [-2.22, 4.68, 11.55], [-2.22, 3.19, 13.77], [0.0, 8.1, 13.77], [0.0, 6.39, 15.99], [-2.22, 4.68, 15.99], [-2.22, 3.19, 18.22], [0.0, 8.1, 18.22], [0.0, 6.39, 20.44], [-2.22, 4.68, 20.44], [-2.22, 3.08, 22.54], [-0.05, 8.08, 22.66], [-0.01, 6.21, 24.75], [-2.27, 4.57, 24.7], [-2.68, 3.36, 26.97], [-0.21, 7.91, 26.96], [-5.15, 8.28, 43.5], [-2.82, 4.34, 42.44], [-0.76, 7.29, 42.43], [-4.92, 6.17, 42.26], [-3.1, 8.78, 42.24], [-0.68, 9.83, 41.72], [-0.93, 5.23, 40.67], [0.39, 6.7, 41.03], [-1.85, 3.49, 41.04], [-2.67, 11.28, 41.05], [-2.93, 6.69, 40.92], [-3.3, 4.09, 39.7], [-0.66, 7.88, 39.71], [-5.25, 6.09, 39.37], [-3.16, 9.09, 39.36], [1.49, 8.29, 38.25], [-2.72, 6.52, 38.23], [-1.8, 8.29, 38.11], [-4.05, 5.05, 38.12], [-0.94, 10.02, 37.91], [-5.12, 8.23, 37.99], [-2.94, 4.05, 36.77], [-0.5, 7.54, 36.77], [-4.95, 5.95, 36.55], [-2.94, 8.84, 36.54], [-0.68, 9.84, 35.31], [-0.92, 5.22, 35.23], [0.4, 6.67, 35.19], [-1.82, 3.47, 35.19], [-2.72, 11.31, 35.14], [-2.95, 6.69, 35.06], [-3.07, 4.21, 33.8], [-0.7, 7.65, 33.82], [-5.13, 6.06, 33.66], [-3.09, 9.01, 33.66], [1.49, 8.32, 32.33], [-2.78, 6.58, 32.35], [-1.85, 8.29, 32.25], [-4.03, 5.1, 32.22], [-0.84, 9.98, 32.25], [-5.1, 8.23, 32.21], [-2.92, 4.12, 30.85], [-0.55, 7.58, 30.88], [-5.13, 5.91, 30.74], [-2.92, 8.99, 30.7], [-0.71, 10.0, 29.56], [-0.88, 5.2, 29.29], [0.34, 6.66, 29.49], [-1.68, 3.45, 29.42], [-2.88, 11.51, 29.17], [-0.71, 5.08, 43.5], [-7.26, 7.53, 42.44], [-5.2, 10.49, 42.43], [-0.48, 2.98, 42.26], [1.34, 5.58, 42.24], [3.76, 6.64, 41.72], [-5.38, 8.42, 40.67], [-4.06, 9.89, 41.03], [-6.29, 6.68, 41.04], [1.78, 8.09, 41.05], [1.51, 3.5, 40.92], [-7.74, 7.28, 39.7], [-5.11, 11.07, 39.71], [-0.8, 2.89, 39.37], [1.28, 5.9, 39.36], [-2.95, 11.49, 38.25], [1.73, 3.33, 38.23], [2.64, 5.09, 38.11], [0.39, 1.86, 38.12], [3.51, 6.83, 37.91], [-0.68, 5.04, 37.99], [-7.38, 7.24, 36.77], [-4.95, 10.74, 36.77], [-0.5, 2.75, 36.55], [1.51, 5.65, 36.54], [3.76, 6.64, 35.31], [-5.36, 8.41, 35.23], [-4.04, 9.86, 35.19], [-6.26, 6.67, 35.19], [1.73, 8.12, 35.14], [1.49, 3.5, 35.06], [-7.57, 7.37, 33.87], [-5.14, 10.87, 33.86], [-0.66, 2.89, 33.68], [1.31, 5.73, 33.64], [-2.91, 11.44, 32.38], [1.75, 3.29, 32.43], [2.63, 5.03, 32.26], [0.4, 1.87, 32.3], [3.46, 6.83, 32.34], [-0.72, 5.05, 32.19], [-7.53, 7.13, 31.02], [-4.87, 10.83, 30.97], [-0.54, 2.8, 30.89], [1.45, 5.66, 30.77], [3.71, 6.47, 29.58], [-5.64, 8.57, 29.92], [-4.12, 9.7, 29.3], [-6.32, 6.81, 29.41], [1.77, 8.08, 29.55]], "largest_force_eV_per_A": 0.015}, "notes_on_the_results": {"warnings": ["r²SCAN inverts InGaSb₂'s bands, at least with spin–orbit coupling, so its shifts are those of its p and s levels at Γ, which were told apart once beforehand. Its edges are less sure for that.", "The Fermi level has reached r²SCAN's own conduction band, whose carriers hold it back, so the barriers are less sure. The edges are read just behind the relaxed atoms.", "Alone, the slab of SrNbO₃ has rearranged, moving an atom of O by 2.0 Å. Its bare levels are that slab's, and the work is measured against it."]}, "run_times": ["structure search with the learned potential PET-MAD and D3 (160 atoms): 711 s on 16 vCPUs (AMD EPYC).", "r²SCAN+rVV10 potentials and edges of a bulk crystal in our DFT code (4 atoms): 4 s on 16 vCPUs (AMD EPYC).", "HSE06 band edges of a bulk crystal in our DFT code (4 atoms): 6 s on 16 vCPUs (AMD EPYC).", "r²SCAN+rVV10 relaxation of a slab in our DFT code, 4 runs (100 to 160 atoms): 1,946 to 4,588 s each on 16 vCPUs (AMD EPYC).", "r²SCAN+rVV10 single point of a slab in our DFT code, 2 runs (160 atoms): 1,499 to 1,526 s each on 60 vCPUs (Intel Xeon).", "r²SCAN+rVV10 relaxation of a slab in our DFT code, 4 runs (60 to 160 atoms): 48 to 522 s each on 16 vCPUs (AMD EPYC).", "r²SCAN+rVV10 single point of a slab in our DFT code, 3 runs (60 to 100 atoms): 67 to 169 s each on 16 vCPUs (AMD EPYC).", "r²SCAN+rVV10 single point of a slab in our DFT code (100 atoms): 366 s on 16 vCPUs (AMD EPYC).", "r²SCAN+rVV10 single point of a slab in our DFT code (160 atoms): 472 s on 60 vCPUs (Intel Xeon)."]}